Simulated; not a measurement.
{"property": "how strain changes a point defect's energies", "host": "polar Hf0.5Zr0.5O2 with its cations ordered", "formula": "HfZrO4", "defect": "a vacancy of O", "symbol": "v_O", "method": "Plane-wave PAW DFT, in a supercell of 144 sites with one k-point away from Γ, Gaussian smearing of 0.01 eV and no symmetry, at 0 K and without vibrations, dispersion or spin–orbit coupling. Each charge starts from its own lowest site, structure and spin, which a search of many sites, rebonded shapes and random moves had found in r²SCAN and HSE06, without strain and with an older build. HSE06 relaxed the atoms to 0.005 eV/Å without strain, and to 0.01 at each strain of the series. DD-r²SCAN and r²SCAN each moved the atoms again, without strain. Each method has its own lattice and elastic constants, and its cutoff's middle is 510 eV in HSE06, 570 eV in DD-r²SCAN and 570 eV in r²SCAN. DD-r²SCAN is a dielectric-dependent global hybrid on r²SCAN, whose 20.5% of exact exchange is the inverse of r²SCAN's optical permittivity. Each relaxed cell was searched for lower electronic states, with an open shell's net spin held. A strained one starts from the unstrained structure and magnetic order, so another form may come lower under strain. Dipoles come from the stress less the perfect supercell's, averaged over the defect's own symmetry. Charged formation energies have Kumagai and Oba's correction, with r²SCAN's static permittivity and its slope in the strain. Their dipoles take the band edge's own slope, in place of the program's estimated offset.", "known_error": "Against measurements, and as a share of their mean size, HSE06 missed the volumes of 12 dopants in Si, Ge, GaAs and diamond by 20% on average, the pressure shifts of 16 levels in Si, Ge, GaAs and InP by 19%, and the traceless dipoles of 6 defects in Si and diamond by 26%, with every clear sign right. Most of those levels' shifts are largely the band's own. No other host was checked, and so no oxide or nitride.", "definitions": "Strain and stress are positive in tension. The conventional cell's a lies along x and its b in the plane of x and y, and tensors are listed as xx, yy, zz, yz, xz and xy. The elastic dipole is minus the formation energy's slope in the strain, with the atoms' chemical potentials fixed. The relaxation volume is that energy's slope in the pressure, where 1 Å³ is 6.24 meV/GPa. It's the crystal's change of volume at a fixed number of sites. An atom's listed neighbours are only its nearest, and may leave out bonds that are over about a tenth longer. So these volumes and the series leave out the new site that a vacancy's atom may take elsewhere, which its formation volume and enthalpy would include. A charged defect's values depend on where its electrons go, and have the Fermi level tied to the valence band's top unless they name the conduction band. Where a strain splits either edge, dipoles and slopes take its mean, while the series takes the highest valence state and the lowest conduction one. Under biaxial strain the crystal is a film on the named plane with a free face, and under uniaxial stress a bar along the named direction with free sides, both by linear elasticity. The values hold only for the printed form and its copies under the host's symmetry. Any form on an unlike site or along an unlike bond wasn't strained, though it can lie close in energy and have slopes of the other sign.", "notes": ["By the search it can also take the charge -2 and -1, at which it wasn't strained.", "All the methods share a supercell and k-point that needn't have the host's symmetry. Where an unpaired electron has nearly equal orbitals to choose from, that can pick one or turn the dipole."], "host_crystal": {"space_group": "Pc", "a_b_c_Å": {"HSE06": [5.256, 5.046, 5.072], "DD-r²SCAN": [5.242, 5.034, 5.059], "r²SCAN": [5.265, 5.051, 5.078]}, "β_in_HSE06_degrees": 90.2, "volume_per_atom_Å3": {"HSE06": 11.21, "DD-r²SCAN": 11.13, "r²SCAN": 11.25}, "bulk_modulus_GPa": {"HSE06": 215, "DD-r²SCAN": 227, "r²SCAN": 214}, "elastic_constants_in_HSE06_GPa": {"C11": 370, "C12": 141, "C13": 105, "C22": 415, "C23": 132, "C25": 3, "C33": 406, "C35": 3, "C44": 95, "C46": -2, "C55": 88, "C66": 130}, "band_gap_eV": {"HSE06": 5.63, "DD-r²SCAN": 6.36, "r²SCAN": 4.47}, "gap_under_pressure_meV_per_GPa": {"HSE06": 10.9, "DD-r²SCAN": 13.5, "r²SCAN": 13.0}, "dipole_to_add_per_unit_charge_for_the_conduction_band_in_HSE06_eV": [-0.3, 3.6, 4.3, 0.0, 0.6, 0.0]}, "states": [{"charge": 2, "net_spin_μB": 0, "structure_in_HSE06": {"point_group_within_0.1_Å": "1", "in_words": "A site of O, which in the perfect crystal has 3 neighbours at a mean 2.11 Å, is empty, with 2 Hf at 2.29 to 2.36 Å and 1 Zr at 2.36 Å from its middle. The host's other largest moves are O by 0.34 Å and O by 0.30 Å.", "nearest_atoms_Å": ["O -0.66 -2.03 -0.54", "Hf 1.00 1.88 0.83", "Hf -1.92 -1.09 0.80", "Zr 0.66 -1.10 -2.00", "O 2.35 0.56 -0.07"]}, "elastic_dipole_eV": {"HSE06": [1.7, -1.5, 3.5, 2.4, -2.2, 3.7], "DD-r²SCAN": [1.4, -1.6, 3.7, 2.4, -2.3, 3.7], "r²SCAN": [1.8, -1.2, 3.5, 2.3, -2.3, 3.5]}, "relaxation_volume_Å3": {"HSE06": 1.1, "DD-r²SCAN": 1.0, "r²SCAN": 1.2}, "relaxation_volume_with_the_Fermi_level_at_the_conduction_band_Å3": {"HSE06": 4.6, "DD-r²SCAN": 5.3, "r²SCAN": 5.3}, "slopes_of_the_formation_energy": {"meV_per_%_of_biaxial_strain": {"(0 0 1)": {"HSE06": 18, "DD-r²SCAN": 24, "r²SCAN": 16}}, "meV_per_%_of_strain_under_uniaxial_stress": {"[1 0 0]": {"HSE06": -15, "DD-r²SCAN": -12, "r²SCAN": -14}}}}, {"charge": 1, "net_spin_μB": 1, "structure_in_HSE06": {"point_group_within_0.04_Å": "1", "in_words": "A site of O, which in the perfect crystal has 3 neighbours at a mean 2.10 Å, is empty, with 2 Zr at 2.13 to 2.27 Å and 1 Hf at 2.24 Å from its middle. The largest moments, in μB, are 0.28 on Zr, 0.20 on Hf and 0.18 on Zr.", "nearest_atoms_Å": ["Zr -0.88 1.79 0.76", "Hf -0.54 -1.04 -1.91", "Zr 1.87 -1.01 0.78"]}, "elastic_dipole_eV": {"HSE06": [-0.7, -3.3, -0.3, 1.0, 1.7, -1.2], "DD-r²SCAN": [-0.7, -3.6, -0.4, 0.8, 1.7, -1.0], "r²SCAN": [-0.6, -3.3, -0.4, 0.9, 1.7, -0.9]}, "relaxation_volume_Å3": {"HSE06": -1.0, "DD-r²SCAN": -1.0, "r²SCAN": -1.0}, "relaxation_volume_with_the_Fermi_level_at_the_conduction_band_Å3": {"HSE06": 0.8, "DD-r²SCAN": 1.1, "r²SCAN": 1.1}, "slopes_of_the_formation_energy": {"meV_per_%_of_biaxial_strain": {"(0 0 1)": {"HSE06": 38, "DD-r²SCAN": 40, "r²SCAN": 37}}, "meV_per_%_of_strain_under_uniaxial_stress": {"[1 0 0]": {"HSE06": -3, "DD-r²SCAN": -5, "r²SCAN": -5}}}}, {"charge": 0, "net_spin_μB": 0, "structure_in_HSE06": {"point_group_within_0.1_Å": "1", "in_words": "A site of O, which in the perfect crystal has 4 neighbours at a mean 2.19 Å, is empty, with 2 Hf at 2.09 to 2.22 Å, 1 Zr at 2.11 Å and 1 Zr at 2.30 Å from its middle.", "nearest_atoms_Å": ["Hf 1.37 0.97 -1.25", "Zr 1.06 -1.36 1.23", "Hf -1.23 -1.38 -1.25", "Zr -1.60 1.01 1.28"]}, "elastic_dipole_eV": {"HSE06": [-2.1, -1.5, -4.2, 0.8, -0.6, -0.8], "DD-r²SCAN": [-2.0, -1.3, -4.3, 0.9, -0.6, -0.8], "r²SCAN": [-2.2, -1.4, -4.3, 0.8, -0.5, -0.8]}, "relaxation_volume_Å3": {"HSE06": -1.9, "DD-r²SCAN": -1.8, "r²SCAN": -2.0}, "slopes_of_the_formation_energy": {"meV_per_%_of_biaxial_strain": {"(0 0 1)": {"HSE06": 11, "DD-r²SCAN": 8, "r²SCAN": 9}}, "meV_per_%_of_strain_under_uniaxial_stress": {"[1 0 0]": {"HSE06": 10, "DD-r²SCAN": 9, "r²SCAN": 10}}}}], "levels": [{"transition": "(+2/+1)", "notes": ["These charges' lowest forms are different centres, on unlike sites. So this level and its shifts hold only if the defect can move from one to the other."], "above_the_valence_band_eV": {"HSE06": 3.73, "DD-r²SCAN": 4.04, "r²SCAN": 2.91}, "growth_of_its_distance_from_the_valence_band_meV_per_GPa": {"HSE06": -13, "DD-r²SCAN": -13, "r²SCAN": -13}, "growth_of_its_distance_from_the_conduction_band_meV_per_GPa": {"HSE06": 24, "DD-r²SCAN": 26, "r²SCAN": 26}}, {"transition": "(+1/0)", "notes": ["These charges' lowest forms are different centres, on unlike sites. So this level and its shifts hold only if the defect can move from one to the other."], "above_the_valence_band_eV": {"HSE06": 3.86, "DD-r²SCAN": 4.29, "r²SCAN": 3.09}, "growth_of_its_distance_from_the_valence_band_meV_per_GPa": {"HSE06": -6, "DD-r²SCAN": -5, "r²SCAN": -6}, "growth_of_its_distance_from_the_conduction_band_meV_per_GPa": {"HSE06": 17, "DD-r²SCAN": 19, "r²SCAN": 19}}], "agreement_of_the_methods": "Each of the defect's volumes and slopes has 3 methods. Of the 14 that aren't close to zero, they agree on every sign, and their range is a median 14% of the largest size. They agree on the order of the charges' volumes.", "series_in_HSE06": {"hydrostatic_pressure": {"volume_change_%": [-1.5, 0.0, 1.5], "pressure_GPa": [3.38, 0.0, -3.06], "band_gap_eV": [5.668, 5.627, 5.598], "charge_+2": {"change_in_formation_energy_meV": [17, 0, -29], "the_same_at_the_conduction_band_meV": [100, 0, -87], "mean_distance_from_an_empty_site_of_O_to_its_neighbours_Å": [2.32, 2.338, 2.358]}, "charge_+1": {"change_in_formation_energy_meV": [-24, 0, 14], "the_same_at_the_conduction_band_meV": [18, 0, -15], "mean_distance_from_an_empty_site_of_O_to_its_neighbours_Å": [2.198, 2.214, 2.231]}, "charge_0": {"change_in_formation_energy_meV": [-42, 0, 35], "mean_distance_from_an_empty_site_of_O_to_its_neighbours_Å": [2.166, 2.182, 2.197]}, "(+2/+1)_between_different_centres_above_the_valence_band_eV": [3.686, 3.727, 3.771], "(+1/0)_between_different_centres_above_the_valence_band_eV": [3.839, 3.857, 3.878]}, "biaxial_strain_on_(0 0 1)": {"strain_%": [-2.0, -1.0, 0.0, 1.0, 2.0], "stress_GPa": [-10.21, -4.89, 0.0, 4.36, 8.01], "volume_change_per_unit_strain": 1.42, "band_gap_eV": [5.648, 5.638, 5.627, 5.625, 5.643], "rise_of_the_valence_top_beyond_its_mean_slope_meV": [0, -1, 0, -4, -19], "charge_+2": {"change_in_formation_energy_meV": [-52, -24, 0, 8, -10], "the_same_at_the_conduction_band_meV": [-10, -2, 0, 5, 23], "mean_distance_from_an_empty_site_of_O_to_its_neighbours_Å": [2.301, 2.319, 2.338, 2.358, 2.377]}, "charge_+1": {"change_in_formation_energy_meV": [-98, -44, 0, 29, 41], "the_same_at_the_conduction_band_meV": [-76, -32, 0, 27, 58], "mean_distance_from_an_empty_site_of_O_to_its_neighbours_Å": [2.185, 2.199, 2.214, 2.23, 2.244]}, "charge_0": {"change_in_formation_energy_meV": [-49, -17, 0, 6, 4], "mean_distance_from_an_empty_site_of_O_to_its_neighbours_Å": [2.151, 2.166, 2.182, 2.197, 2.211]}, "(+2/+1)_between_different_centres_above_the_valence_band_eV": [3.682, 3.708, 3.727, 3.748, 3.778], "(+1/0)_between_different_centres_above_the_valence_band_eV": [3.906, 3.884, 3.857, 3.834, 3.82]}, "uniaxial_stress_along_[1 0 0]": {"strain_%": [-1.0, 0.0, 1.0], "stress_GPa": [-3.24, 0.0, 2.98], "volume_change_per_unit_strain": 0.55, "band_gap_eV": [5.607, 5.627, 5.648], "charge_+2": {"change_in_formation_energy_meV": [13, 0, -19], "the_same_at_the_conduction_band_meV": [-26, 0, 24], "mean_distance_from_an_empty_site_of_O_to_its_neighbours_Å": [2.329, 2.338, 2.347]}, "charge_+1": {"change_in_formation_energy_meV": [2, 0, -4], "the_same_at_the_conduction_band_meV": [-17, 0, 17], "mean_distance_from_an_empty_site_of_O_to_its_neighbours_Å": [2.209, 2.214, 2.22]}, "charge_0": {"change_in_formation_energy_meV": [-12, 0, 8], "mean_distance_from_an_empty_site_of_O_to_its_neighbours_Å": [2.175, 2.182, 2.188]}, "(+2/+1)_between_different_centres_above_the_valence_band_eV": [3.717, 3.727, 3.742], "(+1/0)_between_different_centres_above_the_valence_band_eV": [3.843, 3.857, 3.87]}}, "run_times": ["HSE06 relaxation and search for lower states of the perfect supercell, in the DFT code (144 atoms): 38 s on one H100.", "HSE06 relaxation and search for lower states, in the DFT code, 3 runs (143 atoms): 40 to 50 s each on one H200.", "HSE06 relaxations and searches for lower states under strain of the perfect supercell, in the DFT code, 2 runs (144 atoms): 71 to 140 s each on one H200.", "HSE06 relaxations and searches for lower states under strain of the perfect supercell, in the DFT code (144 atoms): 72 s on one H100.", "HSE06 relaxations and searches for lower states under strain, in the DFT code, 3 runs (143 atoms): 248 to 288 s each on one H200.", "DD-r²SCAN relaxation and search for lower states of the perfect supercell, in the DFT code (144 atoms): 51 s on one H100.", "DD-r²SCAN relaxation and search for lower states, in the DFT code, 3 runs (143 atoms): 51 to 57 s each on one H200.", "r²SCAN relaxation and search for lower states of the perfect supercell, in the DFT code (144 atoms): 185 s on 8 vCPUs (AMD EPYC).", "r²SCAN relaxation and search for lower states, in the DFT code, 3 runs (143 atoms): 174 to 406 s each on 8 vCPUs (AMD EPYC)."]}